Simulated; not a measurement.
{"formula": "Sr3Mo2N6", "space_group": "Imm2", "property": "Raman spectrum", "method": {"name": "harmonic modes at Γ, from force constants, Born charges and Raman tensors by perturbation theory in r²SCAN, with Placzek's formula for a powder's areas at 532 nm and 300 K, off resonance", "program": "The DFT code, with our own scripts for the modes, their symmetries and their areas", "known_error": "In our tests on 40 insulators, half of 110 measured Raman lines were met within 1.4%, and nine in ten within 7%; the line of largest area was the one that is measured strongest in 8 of 10 crystals (whose spectra we took from memory), and no efficiency was set against a measured one."}, "notes": ["Strongest means of largest area. Widths aren't calculated, and a narrow line may stand taller.", "Only a few kinds of bond are examined in naming a mode's motion, so it may also stretch others.", "Stability away from Γ wasn't calculated.", "The remaining notes are on the crystal's structure and ground state.", "The gap in r²SCAN is typically 20 to 30% too narrow, by our tests."], "caution": "Some of these results are doubtful; see the notes after them.", "values": {"lines_allowed_by_symmetry": 30, "strongest_line_cm-1": 908, "strongest_line_percent_of_area": 23, "strongest_line_efficiency_1e-9_per_cm_per_sr": 1500, "total_efficiency_1e-9_per_cm_per_sr": 6400, "lines": [{"frequency_cm-1": 56, "symmetry": "A2", "area_percent_of_strongest": 2, "kinetic_energy_and_motion": "Sr 43%, Mo 41%, N 16%"}, {"frequency_cm-1": 78, "symmetry": "B2", "area_percent_of_strongest": 1, "kinetic_energy_and_motion": "Mo 41%, Sr 40%, N 19%"}, {"frequency_cm-1": 115, "symmetry": "B1", "area_percent_of_strongest": 1, "kinetic_energy_and_motion": "Sr 99%"}, {"frequency_cm-1": 119, "symmetry": "A1", "area_percent_of_strongest": 4, "kinetic_energy_and_motion": "Sr 99%"}, {"frequency_cm-1": 145, "symmetry": "A2", "area_percent_of_strongest": "<1", "kinetic_energy_and_motion": "Sr 57%, Mo 32%"}, {"frequency_cm-1": 152, "symmetry": "A1", "area_percent_of_strongest": 2, "kinetic_energy_and_motion": "Sr 62%, Mo 26%"}, {"frequency_cm-1": 153, "symmetry": "B1", "area_percent_of_strongest": 6, "kinetic_energy_and_motion": "Sr 51%, Mo 38%"}, {"frequency_cm-1": 157, "symmetry": "B2", "area_percent_of_strongest": 2, "kinetic_energy_and_motion": "Sr 64%, Mo 18%, N 18%"}, {"frequency_cm-1": 166, "symmetry": "A1", "area_percent_of_strongest": 12, "kinetic_energy_and_motion": "Mo 50%, Sr 31%, N 19%"}, {"frequency_cm-1": 166, "symmetry": "B2", "area_percent_of_strongest": 5, "kinetic_energy_and_motion": "Sr 49%, Mo 32%, N 19%"}, {"frequency_cm-1": 171, "symmetry": "A1", "area_percent_of_strongest": 32, "kinetic_energy_and_motion": "Sr 52%, Mo 31%, N 17%"}, {"frequency_cm-1": 186, "symmetry": "B2", "area_percent_of_strongest": 1, "kinetic_energy_and_motion": "Sr 89%"}, {"frequency_cm-1": 250, "symmetry": "B2", "area_percent_of_strongest": 1, "kinetic_energy_and_motion": "N 89%"}, {"frequency_cm-1": 252, "symmetry": "A1", "area_percent_of_strongest": 14, "kinetic_energy_and_motion": "N 92%"}, {"frequency_cm-1": 308, "symmetry": "B1", "area_percent_of_strongest": 15, "kinetic_energy_and_motion": "N 92%"}, {"frequency_cm-1": 317, "symmetry": "A2", "area_percent_of_strongest": 10, "kinetic_energy_and_motion": "N 94%"}, {"frequency_cm-1": 377, "symmetry": "A2", "area_percent_of_strongest": 5, "kinetic_energy_and_motion": "N 86%"}, {"frequency_cm-1": 379, "symmetry": "B1", "area_percent_of_strongest": 21, "kinetic_energy_and_motion": "N 86%"}, {"frequency_cm-1": 394, "symmetry": "B2", "area_percent_of_strongest": 4, "kinetic_energy_and_motion": "N 79%, Mo 20%"}, {"frequency_cm-1": 396, "symmetry": "A1", "area_percent_of_strongest": 8, "kinetic_energy_and_motion": "N 81%, Mo 18%"}, {"frequency_cm-1": 415, "symmetry": "B2", "area_percent_of_strongest": 15, "kinetic_energy_and_motion": "N 92%"}, {"frequency_cm-1": 428, "symmetry": "A1", "area_percent_of_strongest": 42, "kinetic_energy_and_motion": "N 96%"}, {"frequency_cm-1": 502, "symmetry": "A2", "area_percent_of_strongest": 51, "kinetic_energy_and_motion": "N 94%; stretches Mo–N"}, {"frequency_cm-1": 519, "symmetry": "B1", "area_percent_of_strongest": 15, "kinetic_energy_and_motion": "N 94%; stretches Mo–N"}, {"frequency_cm-1": 537, "symmetry": "B2", "area_percent_of_strongest": 9, "kinetic_energy_and_motion": "N 83%, Mo 16%"}, {"frequency_cm-1": 561, "symmetry": "A1", "area_percent_of_strongest": 18, "kinetic_energy_and_motion": "N 88%"}, {"frequency_cm-1": 769, "symmetry": "B2", "area_percent_of_strongest": 5, "kinetic_energy_and_motion": "N 87%; stretches Mo–N"}, {"frequency_cm-1": 808, "symmetry": "A1", "area_percent_of_strongest": 19, "kinetic_energy_and_motion": "N 87%; stretches Mo–N"}, {"frequency_cm-1": 891, "symmetry": "B2", "area_percent_of_strongest": 12, "kinetic_energy_and_motion": "N 93%; stretches Mo–N"}, {"frequency_cm-1": 908, "symmetry": "A1", "area_percent_of_strongest": 100, "kinetic_energy_and_motion": "N 92%; stretches Mo–N"}], "optical_modes_by_where_symmetry_allows_them": {"Raman": "5A2", "Raman and infrared": "10A1 + 5B1 + 10B2"}, "mean_electronic_permittivity": 6.39}, "structure": {"cell": {"a": 3.575, "b": 20.623, "c": 4.77}, "sites": [["Sr", "2a", 0, 0, 0], ["Sr", "4d", 0, 0.1836, 0.0738], ["Mo", "4d", 0, 0.3939, 0.0537], ["N", "4d", 0, 0.0765, 0.439], ["N", "4d", 0, 0.3074, 0.9941], ["N", "4d", 0, 0.4054, 0.4257]], "relaxed_in": "r²SCAN", "starting_structure": "a guess, made by putting other elements into another crystal's structure, and relaxing or resizing it with learned potentials"}, "ground_state": {"method": "r²SCAN", "program": "dft", "energy_above_hull_meV_per_atom": 0, "magnetic_order": "none"}, "notes_on_the_results": {"notes": ["In the vibration at 908 cm⁻¹, with the largest move of an atom taken as 0.1 Å, the first-order changes of length include 0.00 to +0.11 Å for Mo–N (1.79 to 1.97 Å long, and changing most at 1.81) and −0.10 to 0.00 Å for Sr–N (2.58 to 2.81 Å long, and changing most at 2.58).", "For the three strongest lines, the sites with at least 15% of the kinetic energy are: N2 (68%) and N3 (23%) in the A1 line at 908 cm⁻¹; N1 (84%) in the A2 line at 502 cm⁻¹; N3 (66%) and N1 (22%) in the A1 line at 428 cm⁻¹. An element's sites are numbered in the structure's order.", "With a least direct gap of only 1.73 eV in r²SCAN, the Raman strengths are rough, and in our test a gap of 1.2 eV gave ZnO the wrong strongest line. They grow fast as a gap narrows, so any error in the gap shows in them, and a laser of 2.33 eV that is near the real gap, or above it, gives other strengths, by resonance.", "Polar modes are given at their transverse frequencies, with only the Raman area that is scattered within about 15 cm⁻¹ of those. Their longitudinal and oblique waves scatter at other frequencies, up to 921 cm⁻¹, and are left out of the lines, the total and the shares.", "The remaining notes are on the crystal's structure and ground state.", "The crystal's relaxation moved far from the starting structure.", "The crystal's relaxation began in space group C2 with 11 atoms in the primitive cell, and ended within 0.03 Å of the higher symmetry of space group Imm2."]}, "run_times": {"this_property": ["r²SCAN DFPT Γ-point phonons, permittivity and Born charges with their ground state (11 atoms, 80 k-points, further k-points of its own for the field's response): 32 s on 16 vCPUs (AMD EPYC).", "r²SCAN DFPT Raman tensors and χ⁽²⁾ with their ground state (11 atoms, 64 k-points, 432-point k-mesh for the density and further k-points of its own for the field's response): 3.1 min on 16 vCPUs (AMD EPYC).", "Together these used 58 vCPU-minutes."]}}